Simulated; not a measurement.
{"material": "I4/mmm TiH₂(112) on P-4m2 Si₃Ge(112) [diamond structure (110)]", "family": "metals on semiconductors and insulators", "design": {"substrate": "Si3Ge", "film": "TiH2", "fit": 1}, "method": "One abrupt interface between two stoichiometric slabs in vacuum, at 0 K, with the film strained to the substrate. Indices are on the axes of each space group's standard setting. Each crystal was relaxed beforehand in r²SCAN+rVV10 in VASP. The learned potential PET-MAD ranked its faces and endings, and with D3 chose the arrangement, and but for magnetic metals and some other magnets set the film's thinning and inner displacements and each slab's far face, which DFT holds as they are. r²SCAN+rVV10 in our DFT code (PAW, 480 eV, dipole correction) relaxed up to 6 Å on each side of the interface, and the same atoms of each slab alone, for up to three pairs of endings. The values are those of the pair with the highest work of separation less the cost of its two cuts, which is the potential's less what the bare slabs gain in DFT. Band edges are those of the unstrained bulk crystals in HSE06, plus any spin–orbit shift from r²SCAN in VASP, lined up by the atoms' potentials in each slab's middle, and followed to the interface along any field there.", "check_against_measurements": {"summary": "The barriers were compared with published measurements on 249 pairs, whatever face was measured and with a pair's two barriers related by its measured gap, and were 0.45 eV off for electrons and 0.53 for holes (root mean square), with the largest misses on wide gaps. Their differences between two substrates under one metal beat predicting none, though for electrons only narrowly without the gaps of over 5 eV, but those between two metals on one substrate didn't: they were 0.44 eV off against 0.38, though 70% of those measured at 0.2 eV or more had the right sign. The works were compared with those of 62 pairs, mostly from liquid drops on ceramics or glass and then raised by 28% (the median by which the solid metals' calculated surface energies exceed their liquids' measured surface tensions), and were 0.76 J/m² too high on average, most of all on nitrides, SiC and diamond, and their differences were worse than predicting none (1.04 against 0.54 J/m²). The dipole is unchecked. Where two metals' barriers were calculated to differ by 0.65 eV or more, the measured difference was typically a third of that, so a ranking of metals is the calculation's, and may not hold in real contacts. The 25 electron barriers that were calculated at 0.6 eV or less, with 1.5 eV or more for holes, were 0.5 eV too low on average. About a fifth of the library was added after this comparison: most of its magnets, ordered alloys and semimetals, every crystal of over 24 atoms, and those with Pr, Nd or a noble gas. Eleven electron barriers with those metals, seven of them Cr's, were then 0.77 eV off, or 0.43 without Cr on BN, which was 2.2 eV too low. Three more were stopped unfinished.", "properties": {"electron barrier": {"bar": "missed, with an error in a change of substrate of 0.63 eV, against a bar of 0.40 and 1.31 for predicting no change", "least_change_taken_as_resolved": "0.65 eV"}, "hole barrier": {"bar": "missed, with an error in a change of substrate of 0.80 eV, against a bar of 0.40 and 1.71 for predicting no change", "least_change_taken_as_resolved": "0.8 eV"}}, "failed": {"a barrier's change between two metals on one substrate": "an error of 0.44 eV, against a bar of 0.40 and 0.38 for predicting no change", "work of separation": "an error in a change of 1.04 J/m², against a bar of 0.45 and 0.54 for predicting no change"}}, "known_limit": "Against measurements of liquid metals on crystals with a gap, this method's works of separation did worse than predicting no change. They are those of ideal, clean faces, and can be many times the measured ones, above all on diamond, SiC and nitrides.", "warnings": ["Si₃Ge is a small ordered cell, which stands for a crystal whose mixed atoms are usually disordered. Its gap and band edges may differ from a random one's by a few tenths of an eV.", "Nothing tests how far the two crystals would react in time, or whether this interface could be grown. Other faces, endings or oxygen contents can give very different values."], "caution": "Some of these results are doubtful; see the notes after them.", "substrate": {"formula": "Si3Ge", "space_group": "P-4m2", "lattice_lengths_A": [3.868, 3.868, 5.496], "face": "(112)", "cells_in_the_ending": 1, "outer_planes_before_relaxing": "Si₃Ge, Si₃Ge at 2.0 Å", "on_the_relaxed_bare_face": "each element's outermost atom lies at a depth of 0.0 Å for Ge and 0.3 Å for Si", "hse06_gap_eV": 0.82, "r2scan_rvv10_gap_without_spin_orbit_coupling_eV": 0.47, "spin_orbit_coupling_included": true, "bare_ionisation_energy_eV": 5.25, "bare_electron_affinity_eV": 4.43}, "film": {"formula": "TiH2", "space_group": "I4/mmm", "lattice_lengths_A": [3.194, 3.194, 4.168], "face": "(112)", "cells_in_the_ending": 1, "outer_planes_before_relaxing": "TiH₂, TiH₂ at 1.5 Å", "on_the_relaxed_bare_face": "each element's outermost atom lies at a depth of 0.0 Å for H and 0.4 Å for Ti", "note": "The lattice lengths are the unstrained crystal's, and the bare levels the strained film's.", "bare_work_function_eV": 3.25}, "fit": "3 cells of TiH₂(112) on 1 of Si₃Ge(112), with [1-31] along [1-10], in 42.4 Å² and 115 atoms; the film is strained by +2.9% and −1.0% in the plane and −1.1% along its normal", "values": {"electron_barrier_eV": 0.65, "hole_barrier_eV": 0.18, "work_of_separation_J_per_m2": 1.85, "shortest_distance_across_A": 2.39, "interface_dipole_eV": -1.82}, "standard_errors": {"electron_barrier_eV": 0.2, "hole_barrier_eV": 0.2, "interface_dipole_eV": 0.2}, "definitions": {"electron_barrier_eV": "The substrate's conduction edge less the Fermi level.", "hole_barrier_eV": "The Fermi level less the substrate's valence edge.", "work_of_separation_J_per_m2": "The energy to part the interface into two relaxed slabs, with the film still strained.", "shortest_distance_across_A": "The shortest distance between an atom of the substrate and one of the film.", "interface_dipole_eV": "How far joining raises the film's levels against the substrate's, from where a common vacuum level puts them.", "standard_errors": "Rough allowances for tied endings, a field in a slab, charge in r²SCAN's bands or a semimetal's gap on the k-mesh. They aren't statistical, and leave out the method's own error."}, "search": ["the learned potential PET-MAD, with D3's dispersion, relaxed 32 placings, and has a work of separation of 1.92 J/m² for this one", "Si₃Ge ends, before relaxing and in one cell of its face, in Si₃Ge, Si₃Ge at 2.0 Å", "TiH₂ ends, before relaxing and in one cell of its face, in TiH₂, TiH₂ at 1.5 Å", "Si₃Ge's indices are on its ordered cell's axes, and its (112) is the (110) face of its parent diamond structure", "the far face of Si₃Ge, away from the interface, is capped with hydrogen, which the count of atoms includes"], "other_endings": [], "bonding": "shortest distance across 2.39 Å (H–Si, the film's atom first); contacts within 1.17 times their covalent radii and 0.7 Å of both atoms' shortest: Ti–Si 7.1 per nm² at 2.51–2.66 Å, Ti–Ge 2.4 per nm² at 2.63 Å", "structure": {"cell_A": [[5.47, 0.0, 0.0], [0.0, 7.754, 0.0], [0.0, 0.0, 48.0]], "symbols": "Si Ge Si Si Si Ge Si Si Si Ge Si Si Si Ge Si Si Si Ge Si Si Si Ge Si Si Si Ge Si Si Si Ge Si Si Si Ge Si Si Si Ge Si Si Si Ge Si Si Si Ge Si Si H H H H Ti H H Ti H H Ti H H Ti H H Ti H H Ti H H Ti H H Ti H H Ti H H Ti H H Ti H H Ti H H Ti H H Ti H H Ti H H Ti H H Ti H H Ti H H Ti H H Ti H H Ti H H", "substrate_atoms": 52, "positions_from_the_learned_potential_A": [[1.41, 3.8, 8.23], [2.72, 5.78, 8.25], [2.72, 1.87, 8.27], [1.35, 7.72, 8.27], [4.11, 1.85, 10.15], [0.01, 3.82, 10.16], [5.47, 7.69, 10.18], [4.1, 5.77, 10.19], [1.37, 7.66, 12.08], [2.73, 1.87, 12.1], [2.74, 5.75, 12.11], [1.37, 3.84, 12.13], [4.1, 5.72, 14.02], [0.0, 7.68, 14.04], [0.0, 3.8, 14.04], [4.1, 1.89, 14.06], [1.37, 3.79, 15.96], [2.74, 5.75, 15.98], [2.74, 1.88, 15.98], [1.37, 7.71, 16.0], [4.1, 1.86, 17.9], [0.0, 3.82, 17.92], [0.0, 7.7, 17.92], [4.1, 5.78, 17.94], [1.37, 7.69, 19.84], [2.74, 1.89, 19.86], [2.74, 5.77, 19.86], [1.37, 3.85, 19.88], [4.1, 5.76, 21.78], [0.0, 7.72, 21.8], [0.0, 3.84, 21.8], [4.1, 1.92, 21.81], [1.37, 3.83, 23.71], [2.74, 5.79, 23.73], [2.74, 1.91, 23.73], [1.37, 7.75, 23.75], [4.07, 1.88, 25.67], [0.0, 3.83, 25.68], [5.46, 7.74, 25.66], [4.12, 5.8, 25.68], [1.35, 7.68, 27.58], [2.72, 1.89, 27.67], [2.73, 5.79, 27.55], [1.38, 3.88, 27.65], [3.91, 5.74, 29.56], [0.04, 7.61, 29.55], [0.02, 3.98, 29.52], [4.23, 1.92, 29.55], [0.53, 3.8, 7.02], [3.62, 5.8, 7.01], [3.58, 1.84, 7.04], [0.48, 7.72, 7.05], [4.28, 3.29, 40.58], [2.5, 3.97, 40.99], [0.58, 2.6, 40.99], [1.54, 3.28, 39.45], [1.61, 1.4, 39.29], [3.29, 2.58, 39.29], [4.29, 3.26, 37.85], [2.47, 3.91, 37.88], [0.63, 2.61, 37.88], [1.58, 3.21, 36.36], [1.6, 1.29, 36.36], [3.39, 2.55, 36.36], [4.34, 3.18, 34.84], [2.54, 3.85, 34.83], [0.68, 2.54, 34.82], [1.63, 3.2, 33.27], [1.65, 1.3, 33.38], [3.42, 2.55, 33.28], [4.38, 3.26, 31.72], [2.54, 3.84, 31.71], [0.69, 2.48, 31.8], [2.45, 5.87, 40.58], [0.68, 6.55, 40.99], [4.22, 5.19, 40.99], [5.18, 5.87, 39.45], [5.26, 3.98, 39.29], [1.46, 5.16, 39.29], [2.46, 5.85, 37.85], [0.65, 6.5, 37.88], [4.28, 5.19, 37.88], [5.23, 5.8, 36.36], [5.25, 3.87, 36.36], [1.57, 5.14, 36.36], [2.5, 5.77, 34.85], [0.71, 6.44, 34.85], [4.29, 5.1, 34.86], [5.23, 5.75, 33.35], [5.3, 3.83, 33.32], [1.57, 5.1, 33.33], [2.46, 5.77, 31.82], [0.67, 6.44, 31.88], [4.26, 5.15, 31.91], [0.63, 0.7, 40.58], [4.32, 1.38, 40.99], [2.4, 0.02, 40.99], [3.36, 0.7, 39.45], [3.44, 6.57, 39.29], [5.11, 7.75, 39.29], [0.64, 0.68, 37.85], [4.29, 1.33, 37.88], [2.46, 0.02, 37.88], [3.41, 0.63, 36.36], [3.43, 6.46, 36.36], [5.21, 7.72, 36.36], [0.69, 0.62, 34.86], [4.35, 1.27, 34.83], [2.49, 7.7, 34.84], [3.4, 0.62, 33.29], [3.41, 6.44, 33.3], [5.16, 7.66, 33.4], [0.63, 0.58, 31.99], [4.38, 1.32, 31.89], [2.46, 7.7, 31.74]], "relaxed_positions_A": [[1.41, 3.8, 8.23], [2.72, 5.78, 8.25], [2.72, 1.87, 8.27], [1.35, 7.72, 8.27], [4.11, 1.85, 10.15], [0.01, 3.82, 10.16], [5.47, 7.69, 10.18], [4.1, 5.77, 10.19], [1.37, 7.66, 12.08], [2.73, 1.87, 12.1], [2.74, 5.75, 12.11], [1.37, 3.84, 12.13], [4.1, 5.72, 14.02], [0.0, 7.68, 14.04], [0.0, 3.8, 14.04], [4.1, 1.89, 14.06], [1.37, 3.79, 15.96], [2.74, 5.75, 15.98], [2.74, 1.88, 15.98], [1.37, 7.71, 16.0], [4.1, 1.86, 17.9], [0.0, 3.82, 17.92], [0.0, 7.7, 17.92], [4.1, 5.78, 17.94], [1.37, 7.69, 19.84], [2.74, 1.89, 19.86], [2.74, 5.77, 19.86], [1.37, 3.85, 19.88], [4.1, 5.76, 21.78], [0.0, 7.72, 21.8], [0.0, 3.84, 21.8], [4.1, 1.92, 21.81], [1.37, 3.83, 23.71], [2.74, 5.79, 23.73], [2.74, 1.91, 23.73], [1.37, 7.75, 23.75], [4.07, 1.88, 25.66], [-0.03, 3.84, 25.66], [5.46, 7.73, 25.67], [4.1, 5.81, 25.69], [1.31, 7.68, 27.62], [2.69, 1.9, 27.61], [2.71, 5.78, 27.6], [1.35, 3.88, 27.61], [3.9, 5.73, 29.62], [-0.04, 7.63, 29.59], [-0.01, 3.94, 29.5], [4.08, 1.9, 29.55], [0.53, 3.8, 7.02], [3.62, 5.8, 7.01], [3.58, 1.84, 7.04], [0.48, 7.72, 7.05], [4.3, 3.32, 40.65], [2.52, 4.0, 41.06], [0.6, 2.64, 41.06], [1.56, 3.32, 39.52], [1.64, 1.43, 39.36], [3.31, 2.61, 39.36], [4.31, 3.3, 37.92], [2.49, 3.95, 37.94], [0.66, 2.64, 37.94], [1.61, 3.25, 36.42], [1.63, 1.32, 36.42], [3.41, 2.59, 36.42], [4.37, 3.2, 34.9], [2.55, 3.86, 34.88], [0.71, 2.57, 34.87], [1.67, 3.19, 33.28], [1.7, 1.31, 33.4], [3.46, 2.55, 33.32], [4.4, 3.24, 31.67], [2.57, 3.87, 31.73], [0.74, 2.45, 31.79], [2.47, 5.91, 40.65], [0.7, 6.59, 41.06], [4.25, 5.22, 41.06], [5.21, 5.9, 39.52], [5.28, 4.02, 39.36], [1.49, 5.2, 39.36], [2.48, 5.88, 37.92], [0.67, 6.53, 37.94], [4.3, 5.23, 37.94], [5.25, 5.83, 36.42], [5.27, 3.91, 36.42], [1.59, 5.17, 36.42], [2.54, 5.79, 34.93], [0.73, 6.46, 34.91], [4.34, 5.13, 34.9], [5.29, 5.75, 33.37], [5.32, 3.83, 33.33], [1.61, 5.09, 33.37], [2.6, 5.78, 31.93], [0.76, 6.4, 31.87], [4.36, 5.15, 31.89], [0.65, 0.74, 40.65], [4.34, 1.42, 41.06], [2.42, 0.05, 41.06], [3.38, 0.73, 39.52], [3.46, 6.6, 39.36], [5.13, 7.78, 39.36], [0.66, 0.71, 37.92], [4.32, 1.36, 37.94], [2.48, 0.06, 37.94], [3.43, 0.66, 36.42], [3.45, 6.49, 36.42], [5.24, 7.76, 36.42], [0.72, 0.64, 34.93], [4.38, 1.29, 34.89], [2.53, 7.73, 34.9], [3.47, 0.63, 33.33], [3.5, 6.45, 33.4], [5.24, 7.66, 33.45], [0.72, 0.53, 32.03], [4.45, 1.28, 31.89], [2.56, 7.71, 31.77]], "largest_force_eV_per_A": 0.052}, "notes_on_the_results": {"warnings": ["Alone, the slab of Si₃Ge has states deep in its gap, as a face that isn't fully reconstructed does. Its bare levels, the dipole and the work may therefore be far from a real surface's, and so may the line-up where the crystals hardly bond.", "The Fermi level has reached r²SCAN's own valence band, whose carriers hold it back, so the barriers are less sure. The edges are read just behind the relaxed atoms."]}, "run_times": ["structure search with the learned potential PET-MAD and D3 (115 atoms): 320 s on 16 vCPUs (AMD EPYC).", "r²SCAN+rVV10 potentials and edges of a bulk crystal in our DFT code (4 atoms): 4 s on 16 vCPUs (AMD EPYC).", "HSE06 band edges of a bulk crystal in our DFT code (4 atoms): 7 s on 16 vCPUs (AMD EPYC).", "r²SCAN+rVV10 relaxation of a slab in our DFT code, 3 runs (52 to 115 atoms): 43 to 195 s each on 16 vCPUs (Intel Xeon).", "r²SCAN+rVV10 single point of a slab in our DFT code, 3 runs (52 to 115 atoms): 31 to 162 s each on 16 vCPUs (Intel Xeon)."]}